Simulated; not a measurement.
{"material": "Cmc2₁ Gd₃GaO₆(110) on P4/nmm BiOF(001)", "family": "junctions of semiconductors and insulators", "design": {"substrate": "BiOF", "film": "Gd3GaO6", "fit": 1}, "method": "One abrupt interface between two stoichiometric slabs in vacuum, at 0 K, with the film strained to the substrate. Indices are on the axes of each space group's standard setting. Each crystal was relaxed beforehand in r²SCAN+rVV10 in VASP. The learned potential PET-MAD ranked its faces and endings, and with D3 chose the arrangement, and but for magnetic metals and some other magnets set the film's thinning and inner displacements and each slab's far face, which DFT holds as they are. r²SCAN+rVV10 in our DFT code (PAW, 480 eV, dipole correction) relaxed up to 6 Å on each side of the interface, and the same atoms of each slab alone, for up to three pairs of endings. The values are those of the pair with the highest work of separation less the cost of its two cuts, which is the potential's less what the bare slabs gain in DFT. Band edges are those of the unstrained bulk crystals in HSE06, plus any spin–orbit shift, lined up by the atoms' potentials in each slab's middle, and followed to the interface along any field there. The spin–orbit shifts of BiOF are HSE06's own, on that build. They're how far the whole zone's edges move, against the mean potential, when the coupling is turned on. The spin–orbit shifts of Gd₃GaO₆ are from r²SCAN in VASP.", "check_against_measurements": {"summary": "The valence offsets were compared with published measurements on 103 pairs, whatever face was measured, and the conduction offsets on 40, many of them derived from measured gaps. They were 0.91 and 0.93 eV off (root mean square). Half of the valence offsets were within 0.38 eV, but 19 missed by over 1 eV, and the worst by 3.9 eV. Sorted afterwards, those with a face that is said to be made neutral by a partly filled plane, or with a warning of a field, did no better than predicting no change, and those with a gap of over 6 eV were about 1.2 eV off. The work and the dipole are unchecked. About a fifth of the library was added after this comparison: most of its magnets, ordered alloys and semimetals, every crystal of over 24 atoms, and those with Pr, Nd or a noble gas.", "properties": {"valence offset": {"bar": "missed, with a mean error in a change of 0.92 eV, against a bar of 0.35 and 1.76 for predicting no change", "least_change_taken_as_resolved": "0.95 eV"}, "conduction offset": {"bar": "missed, with a mean error in a change of 0.70 eV, against a bar of 0.35 and 1.42 for predicting no change", "least_change_taken_as_resolved": "0.95 eV"}}}, "known_limit": "Where our DFT code holds a lanthanide's 4f shell in the core, it uses pslibrary's PAW files with an added f projector. That projector was set by agreement with VASP, so a repeat in VASP isn't wholly independent.", "warnings": ["The 4f electrons of Gd are held in the core, as for a trivalent atom, by pslibrary's PAW files with an added f projector that was set by agreement with VASP.", "Nothing tests how far the two crystals would react in time, or whether this interface could be grown. Other faces, endings or oxygen contents can give very different values."], "caution": "Some of these results are doubtful; see the notes after them.", "substrate": {"formula": "BiOF", "space_group": "P4/nmm", "lattice_lengths_A": [3.729, 3.729, 6.179], "face": "(001)", "cells_in_the_ending": 1, "outer_planes_before_relaxing": "F, Bi at 0.8 Å, O₂ at 2.1 Å", "on_the_relaxed_bare_face": "each element's outermost atom lies at a depth of 0.0 Å for F, 0.8 Å for Bi and 2.1 Å for O", "hse06_gap_eV": 4.09, "r2scan_rvv10_gap_without_spin_orbit_coupling_eV": 3.78, "spin_orbit_coupling_included": true, "bare_ionisation_energy_eV": 7.48, "bare_electron_affinity_eV": 3.4}, "film": {"formula": "Gd3GaO6", "space_group": "Cmc2_1", "lattice_lengths_A": [8.907, 11.164, 5.448], "face": "(110)", "cells_in_the_ending": 1, "outer_planes_before_relaxing": "O, GdO at 0.4 Å, GaO at 1.2 Å, GdO at 1.9 Å", "on_the_relaxed_bare_face": "each element's outermost atom lies at a depth of 0.0 Å for O, 0.2 Å for Gd and 0.7 Å for Ga", "note": "The lattice lengths are the unstrained crystal's, and the bare levels the strained film's.", "hse06_gap_eV": 5.33, "r2scan_rvv10_gap_without_spin_orbit_coupling_eV": 4.24, "spin_orbit_coupling_included": true, "bare_ionisation_energy_eV": 6.17, "bare_electron_affinity_eV": 0.84}, "fit": "2 cells of Gd₃GaO₆(110) on 6 of BiOF(001), with [1-10] along [100], in 83.4 Å² and 228 atoms; the film is strained by +4.4% and +2.7% in the plane and −2.6% along its normal", "values": {"valence_offset_eV": 0.73, "conduction_offset_eV": 1.97, "work_of_separation_J_per_m2": 0.83, "shortest_distance_across_A": 2.25, "interface_dipole_eV": -0.58, "alignment": "staggered (type II), with the lower conduction edge in BiOF and the higher valence edge in Gd₃GaO₆"}, "standard_errors": {}, "definitions": {"valence_offset_eV": "The film's valence edge less the substrate's.", "conduction_offset_eV": "The film's conduction edge less the substrate's.", "work_of_separation_J_per_m2": "The energy to part the interface into two relaxed slabs, with the film still strained.", "shortest_distance_across_A": "The shortest distance between an atom of the substrate and one of the film.", "interface_dipole_eV": "How far joining raises the film's levels against the substrate's, from where a common vacuum level puts them."}, "search": ["the learned potential PET-MAD, with D3's dispersion, relaxed 32 placings, and has a work of separation of 0.91 J/m² for this one", "BiOF ends, before relaxing and in one cell of its face, in F, Bi at 0.8 Å, O₂ at 2.1 Å", "Gd₃GaO₆ ends, before relaxing and in one cell of its face, in O, GdO at 0.4 Å, GaO at 1.2 Å, GdO at 1.9 Å", "the potential has no spin, and was given Y in place of Gd"], "other_endings": [], "bonding": "shortest distance across 2.25 Å (Gd–F, the film's atom first); contacts within 1.17 times their covalent radii and 0.7 Å of both atoms' shortest: Gd–F 3.6 per nm² at 2.25–2.46 Å, O–Bi 1.2 per nm² at 2.37 Å", "structure": {"cell_A": [[7.458, 0.0, 0.0], [0.0, 11.187, 0.0], [0.0, 0.0, 51.2]], "symbols": "F Bi O O Bi F F Bi O O Bi F F Bi O O Bi F F Bi O O Bi F F Bi O O Bi F F Bi O O Bi F F Bi O O Bi F F Bi O O Bi F F Bi O O Bi F F Bi O O Bi F F Bi O O Bi F F Bi O O Bi F F Bi O O Bi F F Bi O O Bi F F Bi O O Bi F F Bi O O Bi F F Bi O O Bi F F Bi O O Bi F O Gd O Ga O Gd O O Gd O O Gd O O Gd O Ga O Gd O O Gd O Ga O Gd O O Gd O O Gd O O Gd O Ga O Gd O O Gd O Ga O Gd O O Gd O O Gd O O Gd O Ga O Gd O O Gd O Ga O Gd O O Gd O O Gd O O Gd O Ga O Gd O O Gd O Ga O Gd O O Gd O O Gd O O Gd O Ga O Gd O O Gd O Ga O Gd O O Gd O O Gd O O Gd O Ga O Gd O", "substrate_atoms": 108, "positions_from_the_learned_potential_A": [[2.0, 0.17, 6.76], [7.36, 1.75, 7.58], [7.44, 11.16, 8.89], [1.84, 1.85, 8.89], [1.82, 11.13, 10.18], [0.05, 1.94, 11.05], [1.86, 0.0, 12.93], [0.0, 1.86, 13.78], [0.0, 0.0, 15.08], [1.86, 1.86, 15.08], [1.86, 0.0, 16.38], [0.0, 1.86, 17.23], [2.02, 11.03, 19.17], [7.42, 1.85, 20.08], [0.02, 0.01, 21.39], [1.86, 1.82, 21.32], [1.9, 11.12, 22.6], [7.36, 2.24, 23.75], [2.0, 3.9, 6.76], [7.36, 5.47, 7.58], [7.44, 3.71, 8.89], [1.84, 5.58, 8.89], [1.82, 3.67, 10.18], [0.05, 5.67, 11.05], [1.86, 3.73, 12.93], [0.0, 5.59, 13.78], [0.0, 3.73, 15.08], [1.86, 5.59, 15.08], [1.86, 3.73, 16.38], [0.0, 5.59, 17.23], [2.06, 3.77, 19.09], [7.43, 5.58, 19.99], [0.05, 3.72, 21.2], [1.85, 5.62, 21.24], [1.85, 3.75, 22.49], [7.4, 5.24, 23.66], [2.0, 7.63, 6.76], [7.36, 9.2, 7.58], [7.44, 7.44, 8.89], [1.84, 9.3, 8.89], [1.82, 7.4, 10.18], [0.05, 9.4, 11.05], [1.86, 7.46, 12.93], [0.0, 9.32, 13.78], [0.0, 7.46, 15.08], [1.86, 9.32, 15.08], [1.86, 7.46, 16.38], [0.0, 9.32, 17.23], [1.73, 7.66, 19.13], [7.45, 9.25, 19.97], [0.0, 7.44, 21.31], [1.87, 9.31, 21.33], [1.96, 7.46, 22.55], [0.11, 9.23, 23.4], [5.73, 0.17, 6.76], [3.63, 1.75, 7.58], [3.71, 11.16, 8.89], [5.57, 1.85, 8.89], [5.55, 11.13, 10.18], [3.78, 1.94, 11.05], [5.59, 0.0, 12.93], [3.73, 1.86, 13.78], [3.73, 0.0, 15.08], [5.59, 1.86, 15.08], [5.59, 0.0, 16.38], [3.73, 1.86, 17.23], [5.44, 11.06, 19.16], [3.75, 1.87, 19.98], [3.72, 11.16, 21.36], [5.58, 1.82, 21.28], [5.56, 11.18, 22.6], [3.85, 2.15, 23.41], [5.73, 3.9, 6.76], [3.63, 5.47, 7.58], [3.71, 3.71, 8.89], [5.57, 5.58, 8.89], [5.55, 3.67, 10.18], [3.78, 5.67, 11.05], [5.59, 3.73, 12.93], [3.73, 5.59, 13.78], [3.73, 3.73, 15.08], [5.59, 5.59, 15.08], [5.59, 3.73, 16.38], [3.73, 5.59, 17.23], [5.42, 3.73, 19.13], [3.73, 5.5, 19.93], [3.68, 3.73, 21.23], [5.6, 5.63, 21.22], [5.38, 3.8, 22.84], [3.82, 5.54, 23.23], [5.73, 7.63, 6.76], [3.63, 9.2, 7.58], [3.71, 7.44, 8.89], [5.57, 9.3, 8.89], [5.55, 7.4, 10.18], [3.78, 9.4, 11.05], [5.59, 7.46, 12.93], [3.73, 9.32, 13.78], [3.73, 7.46, 15.08], [5.59, 9.32, 15.08], [5.59, 7.46, 16.38], [3.73, 9.32, 17.23], [5.73, 7.66, 19.13], [3.72, 9.38, 19.93], [3.72, 7.45, 21.24], [5.58, 9.33, 21.35], [5.52, 7.43, 22.5], [3.59, 9.09, 23.42], [0.74, 1.65, 44.44], [6.09, 1.01, 44.19], [4.02, 1.74, 44.16], [2.36, 1.0, 43.75], [2.45, 4.78, 43.42], [0.64, 3.53, 42.88], [6.03, 4.88, 42.97], [6.26, 2.17, 42.45], [4.19, 3.34, 42.4], [2.18, 2.07, 42.12], [0.72, 4.81, 41.06], [6.04, 6.1, 40.89], [4.08, 4.84, 40.65], [4.38, 2.01, 40.47], [2.45, 0.76, 40.29], [0.31, 1.88, 39.69], [0.46, 3.73, 39.57], [6.38, 4.67, 39.0], [4.39, 3.5, 38.87], [1.76, 4.53, 38.47], [2.7, 1.72, 38.07], [0.11, 0.74, 37.68], [5.54, 1.88, 37.55], [4.0, 0.93, 36.97], [4.2, 4.67, 36.83], [2.06, 3.58, 36.27], [0.09, 4.82, 36.03], [0.44, 2.04, 35.9], [5.89, 3.28, 35.6], [3.73, 1.93, 35.42], [2.38, 4.75, 34.35], [0.24, 6.09, 34.17], [5.69, 4.83, 33.87], [6.03, 2.01, 33.75], [4.08, 0.73, 33.5], [1.99, 1.86, 32.93], [2.12, 3.73, 32.8], [0.58, 4.67, 32.22], [6.05, 3.5, 32.09], [3.42, 4.53, 31.69], [4.36, 1.72, 31.29], [1.76, 0.74, 30.9], [7.2, 1.88, 30.77], [5.67, 0.92, 30.25], [5.82, 4.67, 30.1], [3.69, 3.57, 29.47], [1.75, 4.85, 29.27], [2.05, 2.08, 29.17], [0.07, 3.32, 28.87], [5.4, 2.03, 28.76], [3.98, 4.87, 27.61], [1.89, 6.12, 27.36], [7.29, 4.97, 27.28], [0.13, 2.09, 26.92], [5.51, 0.77, 26.94], [3.61, 1.94, 26.5], [3.72, 3.71, 26.08], [2.13, 4.51, 25.61], [0.09, 3.73, 25.52], [5.31, 4.14, 25.19], [0.74, 7.25, 44.44], [6.09, 6.6, 44.19], [4.02, 7.34, 44.16], [2.36, 6.59, 43.75], [2.45, 10.37, 43.42], [0.64, 9.12, 42.88], [6.03, 10.48, 42.97], [6.26, 7.76, 42.45], [4.19, 8.93, 42.4], [2.18, 7.66, 42.12], [0.72, 10.4, 41.06], [6.04, 0.5, 40.89], [4.08, 10.43, 40.65], [4.38, 7.6, 40.47], [2.45, 6.36, 40.29], [0.31, 7.47, 39.69], [0.46, 9.32, 39.57], [6.38, 10.26, 39.0], [4.39, 9.09, 38.87], [1.76, 10.13, 38.47], [2.7, 7.31, 38.07], [0.11, 6.33, 37.68], [5.54, 7.48, 37.55], [4.0, 6.52, 36.97], [4.2, 10.27, 36.83], [2.06, 9.17, 36.27], [0.09, 10.41, 36.03], [0.44, 7.63, 35.9], [5.89, 8.88, 35.6], [3.73, 7.53, 35.42], [2.38, 10.34, 34.35], [0.24, 0.5, 34.17], [5.69, 10.42, 33.87], [6.03, 7.61, 33.75], [4.08, 6.33, 33.5], [1.99, 7.45, 32.93], [2.12, 9.32, 32.8], [0.58, 10.26, 32.22], [6.05, 9.09, 32.09], [3.42, 10.13, 31.69], [4.36, 7.31, 31.29], [1.76, 6.33, 30.9], [7.2, 7.48, 30.77], [5.67, 6.51, 30.24], [5.82, 10.26, 30.11], [3.7, 9.18, 29.45], [1.77, 10.42, 29.31], [2.06, 7.65, 29.1], [0.1, 8.92, 28.9], [5.41, 7.58, 28.73], [3.96, 10.42, 27.61], [1.93, 0.57, 27.41], [7.29, 10.57, 27.39], [0.11, 7.69, 26.84], [5.52, 6.38, 26.93], [3.79, 7.63, 26.22], [3.77, 9.46, 25.89], [2.08, 10.24, 25.59], [0.04, 9.43, 25.6], [5.39, 10.25, 25.25]], "relaxed_positions_A": [[2.0, 0.17, 6.76], [7.36, 1.75, 7.58], [7.44, 11.16, 8.89], [1.84, 1.85, 8.89], [1.82, 11.13, 10.18], [0.05, 1.94, 11.05], [1.86, 0.0, 12.93], [0.0, 1.86, 13.78], [0.0, 0.0, 15.08], [1.86, 1.86, 15.08], [1.86, 0.0, 16.38], [0.0, 1.86, 17.23], [1.96, 11.02, 19.15], [7.43, 1.86, 20.05], [0.01, 0.0, 21.35], [1.86, 1.83, 21.31], [1.9, 11.13, 22.58], [7.31, 2.17, 23.7], [2.0, 3.9, 6.76], [7.36, 5.47, 7.58], [7.44, 3.71, 8.89], [1.84, 5.58, 8.89], [1.82, 3.67, 10.18], [0.05, 5.67, 11.05], [1.86, 3.73, 12.93], [0.0, 5.59, 13.78], [0.0, 3.73, 15.08], [1.86, 5.59, 15.08], [1.86, 3.73, 16.38], [0.0, 5.59, 17.23], [1.99, 3.78, 19.06], [7.43, 5.57, 19.98], [0.05, 3.72, 21.19], [1.86, 5.63, 21.23], [1.86, 3.76, 22.48], [7.39, 5.26, 23.59], [2.0, 7.63, 6.76], [7.36, 9.2, 7.58], [7.44, 7.44, 8.89], [1.84, 9.3, 8.89], [1.82, 7.4, 10.18], [0.05, 9.4, 11.05], [1.86, 7.46, 12.93], [0.0, 9.32, 13.78], [0.0, 7.46, 15.08], [1.86, 9.32, 15.08], [1.86, 7.46, 16.38], [0.0, 9.32, 17.23], [1.87, 7.65, 19.11], [7.46, 9.3, 19.99], [0.01, 7.44, 21.28], [1.87, 9.31, 21.31], [1.95, 7.46, 22.53], [0.08, 9.26, 23.33], [5.73, 0.17, 6.76], [3.63, 1.75, 7.58], [3.71, 11.16, 8.89], [5.57, 1.85, 8.89], [5.55, 11.13, 10.18], [3.78, 1.94, 11.05], [5.59, 0.0, 12.93], [3.73, 1.86, 13.78], [3.73, 0.0, 15.08], [5.59, 1.86, 15.08], [5.59, 0.0, 16.38], [3.73, 1.86, 17.23], [5.5, 11.06, 19.14], [3.75, 1.87, 19.99], [3.71, 11.17, 21.34], [5.59, 1.82, 21.25], [5.55, 11.18, 22.59], [3.85, 2.12, 23.37], [5.73, 3.9, 6.76], [3.63, 5.47, 7.58], [3.71, 3.71, 8.89], [5.57, 5.58, 8.89], [5.55, 3.67, 10.18], [3.78, 5.67, 11.05], [5.59, 3.73, 12.93], [3.73, 5.59, 13.78], [3.73, 3.73, 15.08], [5.59, 5.59, 15.08], [5.59, 3.73, 16.38], [3.73, 5.59, 17.23], [5.48, 3.75, 19.1], [3.74, 5.54, 19.92], [3.67, 3.74, 21.2], [5.59, 5.64, 21.2], [5.4, 3.79, 22.81], [3.81, 5.54, 23.19], [5.73, 7.63, 6.76], [3.63, 9.2, 7.58], [3.71, 7.44, 8.89], [5.57, 9.3, 8.89], [5.55, 7.4, 10.18], [3.78, 9.4, 11.05], [5.59, 7.46, 12.93], [3.73, 9.32, 13.78], [3.73, 7.46, 15.08], [5.59, 9.32, 15.08], [5.59, 7.46, 16.38], [3.73, 9.32, 17.23], [5.59, 7.65, 19.11], [3.73, 9.34, 19.9], [3.72, 7.45, 21.23], [5.59, 9.32, 21.33], [5.53, 7.44, 22.48], [3.6, 9.1, 23.36], [0.74, 1.65, 44.51], [6.08, 1.01, 44.26], [4.02, 1.74, 44.23], [2.35, 0.99, 43.81], [2.44, 4.77, 43.49], [0.63, 3.53, 42.94], [6.02, 4.88, 43.04], [6.25, 2.17, 42.51], [4.19, 3.34, 42.46], [2.17, 2.07, 42.18], [0.71, 4.81, 41.12], [6.04, 6.09, 40.95], [4.08, 4.84, 40.72], [4.37, 2.01, 40.54], [2.44, 0.76, 40.36], [0.3, 1.88, 39.75], [0.46, 3.72, 39.64], [6.37, 4.66, 39.07], [4.38, 3.5, 38.94], [1.75, 4.53, 38.54], [2.69, 1.72, 38.14], [0.1, 0.74, 37.75], [5.54, 1.88, 37.62], [4.0, 0.92, 37.04], [4.2, 4.67, 36.9], [2.05, 3.57, 36.33], [0.09, 4.81, 36.09], [0.43, 2.03, 35.97], [5.88, 3.28, 35.67], [3.73, 1.93, 35.48], [2.37, 4.75, 34.42], [0.24, 6.09, 34.24], [5.69, 4.83, 33.93], [6.03, 2.01, 33.81], [4.07, 0.73, 33.57], [1.98, 1.86, 33.0], [2.11, 3.72, 32.86], [0.57, 4.66, 32.29], [6.04, 3.5, 32.16], [3.41, 4.53, 31.76], [4.35, 1.72, 31.36], [1.76, 0.74, 30.97], [7.19, 1.88, 30.84], [5.66, 0.93, 30.3], [5.82, 4.69, 30.12], [3.69, 3.57, 29.52], [1.76, 4.84, 29.28], [2.03, 2.07, 29.2], [0.07, 3.32, 28.9], [5.39, 2.01, 28.8], [3.99, 4.84, 27.61], [1.9, 6.12, 27.37], [7.31, 4.96, 27.26], [0.12, 2.08, 26.93], [5.52, 0.78, 26.93], [3.58, 1.95, 26.49], [3.73, 3.71, 26.06], [2.16, 4.53, 25.55], [0.11, 3.7, 25.49], [5.32, 4.13, 25.15], [0.74, 7.24, 44.51], [6.08, 6.6, 44.26], [4.02, 7.33, 44.23], [2.35, 6.59, 43.81], [2.44, 10.37, 43.49], [0.63, 9.12, 42.94], [6.02, 10.47, 43.04], [6.25, 7.76, 42.51], [4.19, 8.93, 42.46], [2.17, 7.66, 42.18], [0.71, 10.4, 41.12], [6.04, 0.5, 40.95], [4.08, 10.43, 40.72], [4.37, 7.6, 40.54], [2.44, 6.36, 40.36], [0.3, 7.47, 39.75], [0.46, 9.32, 39.64], [6.37, 10.26, 39.07], [4.38, 9.09, 38.94], [1.75, 10.13, 38.54], [2.69, 7.31, 38.14], [0.1, 6.33, 37.75], [5.54, 7.47, 37.62], [4.0, 6.52, 37.04], [4.2, 10.26, 36.9], [2.05, 9.17, 36.33], [0.09, 10.41, 36.09], [0.43, 7.63, 35.97], [5.88, 8.87, 35.67], [3.73, 7.52, 35.48], [2.37, 10.34, 34.42], [0.24, 0.5, 34.24], [5.69, 10.42, 33.93], [6.03, 7.6, 33.81], [4.07, 6.32, 33.57], [1.98, 7.45, 33.0], [2.11, 9.32, 32.86], [0.57, 10.26, 32.29], [6.04, 9.09, 32.16], [3.41, 10.13, 31.76], [4.35, 7.31, 31.36], [1.76, 6.33, 30.97], [7.19, 7.47, 30.84], [5.66, 6.52, 30.3], [5.82, 10.28, 30.12], [3.7, 9.18, 29.5], [1.78, 10.41, 29.33], [2.04, 7.64, 29.14], [0.09, 8.92, 28.93], [5.4, 7.56, 28.77], [3.97, 10.41, 27.6], [1.92, 0.56, 27.42], [7.31, 10.56, 27.37], [0.11, 7.68, 26.86], [5.52, 6.37, 26.93], [3.77, 7.64, 26.21], [3.78, 9.46, 25.9], [2.1, 10.24, 25.53], [0.05, 9.4, 25.58], [5.38, 10.24, 25.21]], "largest_force_eV_per_A": 0.049}, "notes_on_the_results": {"warnings": ["In the slab of Gd₃GaO₆, the elements' potentials have shifted from the bulk's by amounts that differ by 0.26 eV, and their mean places its edges.", "The comparison with measurements had no search of the whole zone, and took every spin–orbit shift from r²SCAN, so it doesn't test how the edges of BiOF are found here."]}, "run_times": ["structure search with the learned potential PET-MAD and D3 (228 atoms): 686 s on 16 vCPUs (AMD EPYC).", "r²SCAN+rVV10 potentials and edges of a bulk crystal in our DFT code (6 atoms): 4 s on 16 vCPUs (AMD EPYC).", "HSE06 band edges of a bulk crystal in our DFT code (6 atoms): 6 s on 16 vCPUs (AMD EPYC).", "r²SCAN+rVV10 potentials and edges of a bulk crystal in our DFT code (20 atoms): 8 s on 16 vCPUs (AMD EPYC).", "HSE06 band edges of a bulk crystal in our DFT code (20 atoms): 67 s on 60 vCPUs (AMD EPYC).", "r²SCAN+rVV10 relaxation of a slab in our DFT code, 3 runs (120 to 228 atoms): 644 to 4,473 s each on 16 vCPUs (Intel Xeon).", "r²SCAN+rVV10 single point of a slab in our DFT code, 2 runs (120 to 228 atoms): 399 to 3,366 s each on 16 vCPUs (Intel Xeon).", "r²SCAN+rVV10 relaxation of a slab in our DFT code (108 atoms): 95 s on 16 vCPUs (Intel Xeon).", "r²SCAN+rVV10 single point of a slab in our DFT code (108 atoms): 92 s on 16 vCPUs (Intel Xeon).", "HSE06 band edges of BiOF, at listed points and over the zone, in our DFT code (6 atoms): 12 s on 16 vCPUs (AMD EPYC).", "HSE06 band edges of BiOF over the zone, without and with spin–orbit coupling, each started from r²SCAN, in our DFT code (6 atoms): 38 s on 16 vCPUs (Intel Xeon).", "HSE06 band edges of Gd₃GaO₆, at listed points and over the zone, in our DFT code (20 atoms): 16 s on 16 vCPUs (AMD EPYC)."]}